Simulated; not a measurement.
{"formula": "Ba2NiH4", "space_group": "C2/c", "property": "effective masses", "method": {"name": "r²SCAN without spin–orbit coupling or phonons, as the bare bands' conductivity masses, averaged over each edge's carriers at 300 K", "program": "The DFT code and BoltzTraP2 26.3.1", "known_error": "We have no test on the edges of a gap that may lie between d levels, whose masses depend strongly on the functional."}, "notes": ["A carrier's mass is the harmonic mean over directions.", "The distance to the next band is the least at one k-point, among the states within 0.1 eV of the edge.", "Coordinates of k are in the reciprocal axes of the conventional cell."], "caution": "Some of these results are doubtful; see the notes after them.", "values": {"electron_mass_mₑ": 1.2, "electron_masses_by_direction_mₑ": {"at 22° from c": 0.83, "at 13° from [101]": 1.6, "along b": 1.7}, "electron_density_of_states_mass_mₑ": 1.2, "effective_density_of_conduction_states_at_300_K_per_cm3": 3.5e+19, "conduction_bottom_at": "Γ", "distance_to_the_next_conduction_band_eV": 0.01, "hole_mass_mₑ": 2.7, "hole_masses_by_direction_mₑ": {"at 5° from a": 1.8, "at 5° from the normal to the ab plane": 2.0, "along b": 11}, "hole_density_of_states_mass_mₑ": 3.5, "effective_density_of_valence_states_at_300_K_per_cm3": 1.7e+20, "valence_top_at": "zone-boundary point k = (1, 0, 0)", "distance_to_the_next_valence_band_eV": 0.0}, "structure": {"cell": {"a": 16.724, "b": 7.829, "c": 8.034, "beta": 109.34}, "sites": [["Ba", "4e", 0, 0.0036, 0.25], ["Ba", "4e", 0, 0.4896, 0.25], ["Ba", "8f", 0.245, 0.4996, 0.4226], ["Ni", "8f", 0.1163, 0.2687, 0.5821], ["H", "8f", 0.0146, 0.2427, 0.5227], ["H", "8f", 0.1296, 0.4747, 0.5977], ["H", "8f", 0.1342, 0.2324, 0.4002], ["H", "8f", 0.1643, 0.178, 0.7667]], "relaxed_in": "r²SCAN", "starting_structure": "a guess, made by putting other elements into another crystal's structure, and relaxing or resizing it with learned potentials"}, "ground_state": {"method": "r²SCAN", "program": "dft", "energy_above_hull_meV_per_atom": 39, "magnetic_order": "none"}, "notes_on_the_results": {"notes": ["The gap of these bands, 0.71 eV, is well under HSE06's with spin–orbit coupling, 1.30, but HSE06 can overstate the gaps of such compounds, so either may be the nearer.", "The remaining notes are on the crystal's structure and ground state.", "At its size, the gap in r²SCAN is typically 20 to 40% too narrow, by our tests, and can be under half the real one."]}, "run_times": {"this_property": ["r²SCAN single point with band energies, 6 runs (28 atoms, 48 k-points): from 17 s (bands at 10 k-points) to 84 s (bands at 320 k-points) on 16 vCPUs, summing to 3.9 min.", "BoltzTraP2, band interpolation and Boltzmann transport (28 atoms, 9 bands, 540 irreducible k-points): 16 s on 4 vCPUs (Intel Xeon).", "Together these used 63 vCPU-minutes."]}}